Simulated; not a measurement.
{"reaction": "Ir(acac)(cod) + BCl3 → Ir(cod)Cl + BCl2OC(CH3)(CHC(CH3)(O))", "what": "Exchange of ligands in the gas: acac on Ir changes places with Cl on the B of BCl3.", "abbreviations": {"acac": "acetylacetonate, C5H7O2", "cod": "1,5-cyclooctadiene, C8H12"}, "about": "One reaction of two uncharged molecules in the gas. The first is a precursor for atomic layer or chemical vapour deposition, a fragment of one or the product of its earlier exchanges, and the other a co-reactant, etchant, by-product or radical that it may meet. Such reactions run where doses overlap, and are only analogues of those on a surface. The reaction was listed by rule, so the same pair may react faster in another way, and its molecules may never have been made. Each is taken as a monomer, though some, such as BH3 and many of Al's, dimerise. Formulas show which atoms are joined, and no multiple bonds.", "method": {"program": "PySCF 2.15.1, in Gaussian basis sets with density fitting. Elements beyond Kr have scalar-relativistic core potentials, and lighter ones no relativity.", "search": "The learned potential OrbMol-v2 searched each molecule's shapes, conformers and spins. It sought the path from random guesses with the bonds half made, and by drawing the free molecules together, and followed each saddle down on both sides. Isomers of one complex are taken to interconvert freely.", "structures": "The lowest few forms of each molecule and the lowest path's saddles were relaxed in ωB97X-D3(BJ), in def2-TZVP with def2-SVP on C and H. So were that path's intermediates, and the reactants' complex and the deepest one where the potential binds them by over 34 kJ/mol, in one whole spin. That functional also gave the harmonic vibrations (by finite differences), the dipoles, the Mayer bond orders and the Hirshfeld charges, whose free atoms are spherical, spin-restricted Hartree–Fock ones.", "energies": "Single points on those structures in def2-TZVPD, with no counterpoise correction. ωB97M-V is the main method, and each molecule has the spin that is lowest in it. Open shells are unrestricted, and so is a singlet saddle, pair's complex or molecule with a partly filled d shell, where ωB97X-D3(BJ) finds that lower. Those states were tested for stability only in that functional, from which the others start. The d⁰ molecules of Cr, Ru and Os were tested too, unless a doubt says otherwise, but are taken as open shells only where all four functionals prefer that by 8 kJ/mol or more, since exact exchange favours it. Other singlet molecules are restricted and untested. r²SCAN has no exact exchange, and usually puts barriers too low. Spin–orbit coupling is left out, but for the levels of free O, OH and halogen atoms, which are from separate first-order PBE0 runs in our DFT code.", "thermal_terms": "Ideal gases at 1 bar, of rigid rotors with unscaled harmonic vibrations, each in one conformer. The entropy of modes under about 100 cm⁻¹ is damped by Grimme's formula. All the methods share these terms.", "rates": "Transition-state theory from the free reactants over each saddle, with Eckart's tunnelling. That is in series with their meeting, as hard spheres 5 Å across, and with the products' parting, by detailed balance with such a meeting (or for a single product, with its falling apart at kT/h). They're forward rates, in the limit of high pressure, with any complex in a steady state. An error of 10 kJ/mol changes one eightfold at 300 °C. The shared entropies' error can be tenfold too, and isn't in the spread."}, "known_errors": ["Against measurements on small molecules, ωB97M-V missed three of our five marks. Its reaction enthalpies are off by 7 kJ/mol on average (8%) in 27 cases with no transition metal, which passed, and by 20 (24%) in 14 with one, which missed. Its 16 rates of abstraction are off threefold on average, which passed. Its 12 other rates are off twentyfold, and their changes between like cases by 106%, which missed. The worst are its only two of transition metals: Ti(NMe2)4 with NH3 is ten million times too slow, for no known reason, and Fe(CO)4 with H2, which changes spin, 20,000 times too fast. Its 20 activation energies are off by 7 kJ/mol (42%), which missed. In that order CCSD(T), which lacks that Ti case, is off by 6%, 16%, elevenfold, eightfold and 21%. Four more cases have no calculated rate. Nearly all the rates are of silanes and germanes, and none is of Mo, W, Ru, Rh or Ir, nor of an exchange between centres, a silylation, an addition to an oxo or a transfer of O.", "In 47 random cases with a rate, most of them small, a separate search from other random starts gave one over ten times higher in 1 (2%), by 300,000 times, and over ten times lower in 2.", "DFT refines only the potential's lowest saddle for a stage, unless that fails. "], "molecules": {"Ir(acac)(cod)": {"spin": "singlet", "reacting_bonds": ["Ir–O 2.06 Å, order 0.44; summed over that group's 2 donor atoms, 0.87"], "charges_e": ["Ir +0.20"], "dipole_D": 1.87, "symmetry_number": 2}, "BCl3": {"spin": "singlet", "reacting_bonds": ["B–Cl 1.74 Å, order 1.33"], "charges_e": ["B +0.16"], "dipole_D": 0.0, "symmetry_number": 6}, "Ir(cod)Cl": {"spin": "singlet", "reacting_bonds": ["Ir–Cl 2.29 Å, order 0.84"], "charges_e": ["Ir +0.24"], "dipole_D": 4.66, "symmetry_number": 1}, "BCl2OC(CH3)(CHC(CH3)(O))": {"spin": "singlet", "reacting_bonds": ["B–O 1.50 Å, order 0.91; summed over that group's 2 donor atoms, 1.82"], "charges_e": ["B +0.14"], "dipole_D": 7.62, "symmetry_number": 1}}, "reaction_enthalpy_at_298_K_kJ_mol": {"ωB97M-V": -27.2, "PW6B95-D3(BJ)": -32.3, "PBE0-D3(BJ)": -33.0, "r²SCAN-D4": -23.5, "range": "9.5 kJ/mol, 33% of their mean size", "signs": "agree"}, "of_which_zero_point_kJ_mol": 2.6, "reaction_entropy_at_298_K_J_mol_K": 21.2, "ωB97M-V_reaction_free_energy_at_1_bar_kJ_mol": {"100 °C": -35.1, "200 °C": -37.3, "300 °C": -39.4, "400 °C": -41.5}, "paths": [{"whole_spin": "singlet", "tries": 312, "path": "The lowest found. A lower one may exist.", "stages": [{"saddle_between": "the reactants' complex and an intermediate with both the old and the new bonds, by descents on the potential, whose saddle is like this one", "imaginary_mode_cm-1": "239i", "enthalpy_over_the_free_reactants_at_298_K_kJ_mol": {"ωB97M-V": -6.5, "PW6B95-D3(BJ)": 1.1, "PBE0-D3(BJ)": 1.0, "r²SCAN-D4": 2.8, "range": "9.3 kJ/mol, of values near zero", "signs": "differ"}, "of_which_zero_point_kJ_mol": 0.3, "entropy_at_298_K_J_mol_K": -174.1, "parting": ["Ir–O 2.09 Å, order 0.38; summed over that group's 2 donor atoms, 0.69", "B–Cl 1.76 Å, order 1.24"], "forming": ["Ir–Cl 3.25 Å, order 0.07", "B–O 2.19 Å, order 0.21"], "charge_on_the_first_reactants_atoms_e": 0.11, "structure_Å": "Ir 0.00 0.00 0.00; C -4.22 0.93 0.59; H -4.88 1.56 -0.02; H -4.72 -0.04 0.76; H -4.05 1.40 1.57; C -2.91 0.66 -0.09; O -1.94 0.36 0.67; C -2.84 0.76 -1.51; H -3.69 1.21 -2.02; C -1.85 0.23 -2.32; C -1.90 0.40 -3.81; H -1.10 1.10 -4.09; H -1.68 -0.56 -4.30; H -2.86 0.79 -4.15; O -0.82 -0.45 -1.88; C 0.63 -0.28 1.95; H -0.24 -0.54 2.57; C 0.78 1.09 1.60; H 0.01 1.77 1.97; C 2.14 1.73 1.31; H 2.14 2.77 1.68; H 2.93 1.21 1.87; C 2.43 1.73 -0.20; H 3.52 1.75 -0.39; H 2.02 2.64 -0.65; C 1.79 0.54 -0.90; H 1.61 0.69 -1.97; C 1.88 -0.81 -0.46; H 1.77 -1.58 -1.23; C 2.67 -1.24 0.78; H 3.52 -0.57 0.93; H 3.09 -2.24 0.60; C 1.77 -1.29 2.03; H 1.31 -2.29 2.11; H 2.36 -1.14 2.95; Cl -0.64 -3.14 -0.56; B -0.99 -2.61 -2.21; Cl -2.67 -2.71 -2.73; Cl 0.27 -2.73 -3.43"}, {"imaginary_mode_cm-1": "110i", "enthalpy_over_the_free_reactants_at_298_K_kJ_mol": {"ωB97M-V": -38.1, "PW6B95-D3(BJ)": -31.6, "PBE0-D3(BJ)": -31.5, "r²SCAN-D4": -28.3, "range": "9.8 kJ/mol, 30% of their mean size", "signs": "agree"}, "of_which_zero_point_kJ_mol": 2.6, "entropy_at_298_K_J_mol_K": -181.6, "parting": ["Ir–O 2.10 Å, order 0.30", "B–Cl 2.48 Å, order 0.35"], "forming": ["Ir–Cl 2.38 Å, order 0.56", "B–O 1.38 Å, order 1.26"], "charge_on_the_first_reactants_atoms_e": 0.24, "structure_Å": "Ir 0.00 0.00 0.00; C -2.71 4.04 -3.30; H -3.68 3.85 -3.78; H -2.79 4.93 -2.66; H -1.96 4.25 -4.07; C -2.28 2.88 -2.46; O -1.14 3.07 -1.76; C -3.00 1.74 -2.33; H -3.89 1.62 -2.95; C -2.56 0.62 -1.52; C -2.89 -0.78 -1.97; H -3.87 -0.83 -2.46; H -2.12 -1.06 -2.70; H -2.84 -1.48 -1.12; O -1.88 0.80 -0.49; C -0.27 0.16 2.07; H -1.01 0.94 2.26; C -0.77 -1.09 1.60; H -1.86 -1.17 1.49; C -0.05 -2.42 1.76; H -0.58 -3.15 1.13; H -0.14 -2.79 2.80; C 1.42 -2.34 1.32; H 1.75 -3.32 0.95; H 2.07 -2.12 2.18; C 1.62 -1.29 0.24; H 1.90 -1.68 -0.75; C 2.01 0.05 0.52; H 2.56 0.58 -0.27; C 2.21 0.63 1.90; H 3.17 0.30 2.33; H 2.28 1.73 1.79; C 1.04 0.30 2.85; H 0.93 1.09 3.60; H 1.24 -0.63 3.41; Cl 0.54 3.23 -3.94; B 0.16 2.98 -2.22; Cl 0.50 0.53 -2.26; Cl 1.39 3.42 -1.02"}], "lowest_complexes_found": [{"what": "the products' complex", "enthalpy_over_the_free_reactants_at_298_K_kJ_mol": {"ωB97M-V": -145.1, "PW6B95-D3(BJ)": -141.0, "PBE0-D3(BJ)": -141.8, "r²SCAN-D4": -131.8, "range": "13.3 kJ/mol, 10% of their mean size", "signs": "agree"}, "entropy_at_298_K_J_mol_K": -180.2, "parting": ["Ir–O 3.18 Å, order 0.00", "B–Cl 3.69 Å, order 0.00"], "forming": ["Ir–Cl 2.35 Å, order 0.69", "B–O 1.47 Å, order 0.99; summed over that group's 2 donor atoms, 1.96"], "other_bonds_between_the_two": ["Ir–Cl 2.47 Å, order 0.38"], "charge_on_the_first_reactants_atoms_e": 0.34}, {"what": "the reactants' complex", "enthalpy_over_the_free_reactants_at_298_K_kJ_mol": {"ωB97M-V": -44.6, "PW6B95-D3(BJ)": -26.3, "PBE0-D3(BJ)": -37.2, "r²SCAN-D4": -26.1, "range": "18.5 kJ/mol, 55% of their mean size", "signs": "agree"}, "entropy_at_298_K_J_mol_K": -183.8, "parting": ["Ir–O 2.14 Å, order 0.32; summed over that group's 2 donor atoms, 0.61", "B–Cl 1.87 Å, order 0.99"], "forming": ["Ir–Cl 2.65 Å, order 0.27", "B–O 3.21 Å, order 0.00"], "other_bonds_between_the_two": ["C–B 1.68 Å, order 0.85"], "charge_on_the_first_reactants_atoms_e": 0.35}, {"what": "an intermediate with both the old and the new bonds", "enthalpy_over_the_free_reactants_at_298_K_kJ_mol": {"ωB97M-V": -52.4, "PW6B95-D3(BJ)": -41.6, "PBE0-D3(BJ)": -44.1, "r²SCAN-D4": -36.1, "range": "16.3 kJ/mol, 37% of their mean size", "signs": "agree"}, "entropy_at_298_K_J_mol_K": -179.0, "parting": ["Ir–O 2.11 Å, order 0.30; summed over that group's 2 donor atoms, 0.35", "B–Cl 1.91 Å, order 0.92"], "forming": ["Ir–Cl 2.56 Å, order 0.36", "B–O 1.48 Å, order 0.83"], "charge_on_the_first_reactants_atoms_e": 0.3}]}], "rates": {"°C": [100, 200, 300, 400], "log10_rate_constant_cm3_per_molecule_and_s": {"ωB97M-V": [-14.7, -14.9, -14.9, -15.0], "PW6B95-D3(BJ)": [-15.9, -15.8, -15.7, -15.6], "PBE0-D3(BJ)": [-15.8, -15.7, -15.6, -15.5], "r²SCAN-D4": [-16.0, -15.9, -15.8, -15.7], "range": [1.3, 1.0, 0.9, 0.7]}, "ωB97M-V_log10_chance_per_collision": [-5.1, -5.3, -5.4, -5.5], "ωB97M-V_limited_at_300_°C_by": "a saddle", "ωB97M-V_tunnelling_factor_at_the_highest_saddle": [1.0, 1.0, 1.0, 1.0]}, "doubts": ["Some of these results are doubtful; see the notes after them."], "notes_on_the_results": {"doubts": ["Its highest saddle lies below the free reactants in electronic energy, where transition-state theory overstates the rate. No barrier was sought on the way into the complex before it."]}, "run_times": ["search over shapes, conformers and spins, with the learned potential OrbMol-v2 (35 atoms): 185 s on 16 vCPUs (AMD EPYC).", "ωB97X-D3(BJ) relaxations and vibrations, and single points in four functionals, in PySCF (35 atoms): 6,619 s on 16 vCPUs (AMD EPYC).", "search over shapes, conformers and spins, with the learned potential OrbMol-v2, 3 runs (4 to 22 atoms): 11 to 70 s each on 4 vCPUs (AMD EPYC, Intel Xeon).", "ωB97X-D3(BJ) relaxations and vibrations, and single points in four functionals, in PySCF (4 atoms): 66 s on 4 vCPUs (AMD EPYC).", "ωB97X-D3(BJ) relaxations and vibrations, and single points in four functionals, in PySCF, 2 runs (17 to 22 atoms): 1,466 to 1,727 s each on 8 vCPUs (AMD EPYC).", "search for a reaction's path, with the learned potential OrbMol-v2, 2 runs (39 atoms): 4,917 to 7,012 s each on 16 vCPUs (AMD EPYC).", "ωB97X-D3(BJ) saddle search and vibrations, and single points in four functionals, in PySCF, 2 runs (39 atoms): 15,553 to 17,855 s each on 32 vCPUs (AMD EPYC, Intel Xeon).", "ωB97X-D3(BJ) relaxation of a complex, its vibrations, and single points in four functionals, in PySCF, 3 runs (39 atoms): 10,761 to 33,569 s each on 32 vCPUs (AMD EPYC, Intel Xeon)."]}